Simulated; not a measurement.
{"formula": "BiNb3(PO4)6", "space_group": "R3", "property": "Raman spectrum", "method": {"name": "harmonic modes at Γ, from force constants, Born charges and Raman tensors by perturbation theory in r²SCAN, with Placzek's formula for a powder's areas at 532 nm and 300 K, off resonance", "program": "The DFT code, with our own scripts for the modes, their symmetries and their areas", "known_error": "In our tests on 40 insulators, half of 110 measured Raman lines were met within 1.4%, and nine in ten within 7%; the line of largest area was the one that is measured strongest in 8 of 10 crystals (whose spectra we took from memory), and no efficiency was set against a measured one."}, "notes": ["Strongest means of largest area. Widths aren't calculated, and a narrow line may stand taller.", "Only a few kinds of bond are examined in naming a mode's motion, so it may also stretch others.", "Polar modes are given at their transverse frequencies, with only the Raman area that is scattered within about 15 cm⁻¹ of those. Their longitudinal and oblique waves scatter at other frequencies, and are left out of the lines, the total and the shares.", "The vibrations are calculated without spin–orbit coupling, which can shift them with such heavy atoms.", "Stability away from Γ wasn't calculated."], "caution": "Some of these results are doubtful; see the notes after them.", "values": {"lines_allowed_by_symmetry": 66, "strongest_line_cm-1": 1249, "strongest_line_percent_of_area": 26, "strongest_line_efficiency_1e-9_per_cm_per_sr": 320, "total_efficiency_1e-9_per_cm_per_sr": 1200, "lines": [{"frequency_cm-1": 71, "symmetry": "E", "area_percent_of_strongest": 1, "kinetic_energy_and_motion": "O 69%, Bi 18%; turns PO₄ groups"}, {"frequency_cm-1": 82, "symmetry": "A", "area_percent_of_strongest": "<1", "kinetic_energy_and_motion": "Bi 57%, O 24%"}, {"frequency_cm-1": 88, "symmetry": "A", "area_percent_of_strongest": 5, "kinetic_energy_and_motion": "O 84%; turns PO₄ groups"}, {"frequency_cm-1": 89, "symmetry": "E", "area_percent_of_strongest": 3, "kinetic_energy_and_motion": "O 58%, Bi 25%"}, {"frequency_cm-1": 106, "symmetry": "E", "area_percent_of_strongest": 3, "kinetic_energy_and_motion": "O 69%"}, {"frequency_cm-1": 125, "symmetry": "A", "area_percent_of_strongest": 2, "kinetic_energy_and_motion": "O 44%, Nb 35%, P 20%"}, {"frequency_cm-1": 127, "symmetry": "E", "area_percent_of_strongest": 6, "kinetic_energy_and_motion": "O 70%"}, {"frequency_cm-1": 139, "symmetry": "E", "area_percent_of_strongest": 2, "kinetic_energy_and_motion": "O 65%, Nb 20%"}, {"frequency_cm-1": 141, "symmetry": "A", "area_percent_of_strongest": 16, "kinetic_energy_and_motion": "O 83%; turns PO₄ groups"}, {"frequency_cm-1": 155, "symmetry": "E", "area_percent_of_strongest": "<1", "kinetic_energy_and_motion": "O 62%, Nb 16%"}, {"frequency_cm-1": 157, "symmetry": "A", "area_percent_of_strongest": "<1", "kinetic_energy_and_motion": "O 82%; turns PO₄ groups"}, {"frequency_cm-1": 177, "symmetry": "A", "area_percent_of_strongest": 2, "kinetic_energy_and_motion": "O 49%, Nb 29%, P 18%"}, {"frequency_cm-1": 183, "symmetry": "A", "area_percent_of_strongest": "<1", "kinetic_energy_and_motion": "O 83%"}, {"frequency_cm-1": 187, "symmetry": "E", "area_percent_of_strongest": 1, "kinetic_energy_and_motion": "O 67%, Nb 22%"}, {"frequency_cm-1": 204, "symmetry": "A", "area_percent_of_strongest": 10, "kinetic_energy_and_motion": "O 90%; turns PO₄ groups"}, {"frequency_cm-1": 209, "symmetry": "E", "area_percent_of_strongest": 3, "kinetic_energy_and_motion": "O 73%"}, {"frequency_cm-1": 222, "symmetry": "E", "area_percent_of_strongest": 2, "kinetic_energy_and_motion": "O 67%, Nb 22%"}, {"frequency_cm-1": 226, "symmetry": "A", "area_percent_of_strongest": "<1", "kinetic_energy_and_motion": "O 83%; turns PO₄ groups"}, {"frequency_cm-1": 244, "symmetry": "A", "area_percent_of_strongest": "<1", "kinetic_energy_and_motion": "Nb 50%, O 47%"}, {"frequency_cm-1": 255, "symmetry": "E", "area_percent_of_strongest": 5, "kinetic_energy_and_motion": "O 61%, Nb 29%"}, {"frequency_cm-1": 268, "symmetry": "E", "area_percent_of_strongest": 4, "kinetic_energy_and_motion": "O 70%, P 16%; shifts PO₄ groups"}, {"frequency_cm-1": 276, "symmetry": "A", "area_percent_of_strongest": 6, "kinetic_energy_and_motion": "O 80%"}, {"frequency_cm-1": 280, "symmetry": "A", "area_percent_of_strongest": 1, "kinetic_energy_and_motion": "O 61%, Nb 36%"}, {"frequency_cm-1": 292, "symmetry": "E", "area_percent_of_strongest": 3, "kinetic_energy_and_motion": "O 89%; turns PO₄ groups"}, {"frequency_cm-1": 307, "symmetry": "E", "area_percent_of_strongest": 9, "kinetic_energy_and_motion": "O 83%"}, {"frequency_cm-1": 318, "symmetry": "A", "area_percent_of_strongest": 4, "kinetic_energy_and_motion": "O 75%, Nb 18%"}, {"frequency_cm-1": 326, "symmetry": "E", "area_percent_of_strongest": 8, "kinetic_energy_and_motion": "O 74%, Nb 22%"}, {"frequency_cm-1": 335, "symmetry": "A", "area_percent_of_strongest": 4, "kinetic_energy_and_motion": "O 80%"}, {"frequency_cm-1": 343, "symmetry": "E", "area_percent_of_strongest": 7, "kinetic_energy_and_motion": "O 73%, Nb 22%"}, {"frequency_cm-1": 360, "symmetry": "A", "area_percent_of_strongest": 17, "kinetic_energy_and_motion": "O 86%"}, {"frequency_cm-1": 380, "symmetry": "E", "area_percent_of_strongest": "<1", "kinetic_energy_and_motion": "O 94%; bends PO₄ groups"}, {"frequency_cm-1": 397, "symmetry": "E", "area_percent_of_strongest": 1, "kinetic_energy_and_motion": "O 95%; bends PO₄ groups"}, {"frequency_cm-1": 414, "symmetry": "E", "area_percent_of_strongest": 6, "kinetic_energy_and_motion": "O 93%; bends PO₄ groups"}, {"frequency_cm-1": 418, "symmetry": "A", "area_percent_of_strongest": 7, "kinetic_energy_and_motion": "O 97%; bends PO₄ groups"}, {"frequency_cm-1": 424, "symmetry": "A", "area_percent_of_strongest": 5, "kinetic_energy_and_motion": "O 97%; bends PO₄ groups"}, {"frequency_cm-1": 428, "symmetry": "E", "area_percent_of_strongest": 11, "kinetic_energy_and_motion": "O 95%; bends PO₄ groups"}, {"frequency_cm-1": 437, "symmetry": "A", "area_percent_of_strongest": 1, "kinetic_energy_and_motion": "O 87%; bends PO₄ groups"}, {"frequency_cm-1": 457, "symmetry": "A", "area_percent_of_strongest": "<1", "kinetic_energy_and_motion": "O 86%; bends PO₄ groups"}, {"frequency_cm-1": 539, "symmetry": "E", "area_percent_of_strongest": "<1", "kinetic_energy_and_motion": "O 61%, P 37%; bends PO₄ groups"}, {"frequency_cm-1": 548, "symmetry": "A", "area_percent_of_strongest": "<1", "kinetic_energy_and_motion": "O 59%, P 37%; bends PO₄ groups"}, {"frequency_cm-1": 556, "symmetry": "A", "area_percent_of_strongest": 2, "kinetic_energy_and_motion": "O 67%, P 31%; bends PO₄ groups"}, {"frequency_cm-1": 558, "symmetry": "E", "area_percent_of_strongest": 3, "kinetic_energy_and_motion": "O 57%, P 42%; bends PO₄ groups"}, {"frequency_cm-1": 574, "symmetry": "E", "area_percent_of_strongest": 2, "kinetic_energy_and_motion": "O 65%, P 32%; bends PO₄ groups"}, {"frequency_cm-1": 585, "symmetry": "A", "area_percent_of_strongest": 1, "kinetic_energy_and_motion": "O 60%, P 39%; bends PO₄ groups"}, {"frequency_cm-1": 592, "symmetry": "E", "area_percent_of_strongest": 2, "kinetic_energy_and_motion": "O 57%, P 34%; bends PO₄ groups"}, {"frequency_cm-1": 601, "symmetry": "A", "area_percent_of_strongest": 3, "kinetic_energy_and_motion": "O 57%, P 34%; bends PO₄ groups"}, {"frequency_cm-1": 621, "symmetry": "E", "area_percent_of_strongest": 2, "kinetic_energy_and_motion": "O 60%, P 36%; bends PO₄ groups"}, {"frequency_cm-1": 621, "symmetry": "A", "area_percent_of_strongest": "<1", "kinetic_energy_and_motion": "O 58%, P 41%; bends PO₄ groups"}, {"frequency_cm-1": 647, "symmetry": "E", "area_percent_of_strongest": "<1", "kinetic_energy_and_motion": "O 60%, P 31%; bends PO₄ groups"}, {"frequency_cm-1": 657, "symmetry": "A", "area_percent_of_strongest": 1, "kinetic_energy_and_motion": "O 62%, P 29%; bends PO₄ groups"}, {"frequency_cm-1": 886, "symmetry": "E", "area_percent_of_strongest": 13, "kinetic_energy_and_motion": "O 65%, P 35%; stretches P–O antisymmetrically"}, {"frequency_cm-1": 907, "symmetry": "A", "area_percent_of_strongest": 1, "kinetic_energy_and_motion": "O 63%, P 36%; stretches P–O antisymmetrically"}, {"frequency_cm-1": 916, "symmetry": "E", "area_percent_of_strongest": 4, "kinetic_energy_and_motion": "O 64%, P 35%; stretches P–O antisymmetrically"}, {"frequency_cm-1": 931, "symmetry": "A", "area_percent_of_strongest": 3, "kinetic_energy_and_motion": "O 62%, P 37%; stretches P–O antisymmetrically"}, {"frequency_cm-1": 931, "symmetry": "E", "area_percent_of_strongest": 15, "kinetic_energy_and_motion": "O 68%, P 31%; stretches P–O antisymmetrically"}, {"frequency_cm-1": 958, "symmetry": "E", "area_percent_of_strongest": 18, "kinetic_energy_and_motion": "O 70%, P 30%; stretches P–O antisymmetrically"}, {"frequency_cm-1": 1020, "symmetry": "E", "area_percent_of_strongest": 1, "kinetic_energy_and_motion": "O 92%; stretches P–O"}, {"frequency_cm-1": 1029, "symmetry": "A", "area_percent_of_strongest": 2, "kinetic_energy_and_motion": "O 92%; stretches P–O"}, {"frequency_cm-1": 1065, "symmetry": "E", "area_percent_of_strongest": 4, "kinetic_energy_and_motion": "O 93%; stretches P–O"}, {"frequency_cm-1": 1086, "symmetry": "A", "area_percent_of_strongest": 13, "kinetic_energy_and_motion": "O 98%; stretches P–O symmetrically"}, {"frequency_cm-1": 1129, "symmetry": "E", "area_percent_of_strongest": 4, "kinetic_energy_and_motion": "O 62%, P 38%; stretches P–O antisymmetrically"}, {"frequency_cm-1": 1130, "symmetry": "A", "area_percent_of_strongest": 1, "kinetic_energy_and_motion": "O 62%, P 37%; stretches P–O antisymmetrically"}, {"frequency_cm-1": 1154, "symmetry": "E", "area_percent_of_strongest": 18, "kinetic_energy_and_motion": "O 63%, P 36%; stretches P–O antisymmetrically"}, {"frequency_cm-1": 1181, "symmetry": "A", "area_percent_of_strongest": "<1", "kinetic_energy_and_motion": "O 70%, P 30%; stretches P–O antisymmetrically"}, {"frequency_cm-1": 1197, "symmetry": "A", "area_percent_of_strongest": "<1", "kinetic_energy_and_motion": "O 73%, P 27%; stretches P–O antisymmetrically"}, {"frequency_cm-1": 1249, "symmetry": "A", "area_percent_of_strongest": 100, "kinetic_energy_and_motion": "O 63%, P 37%; stretches P–O antisymmetrically"}], "optical_modes_by_where_symmetry_allows_them": {"Raman and infrared": "33A + 33E"}, "mean_electronic_permittivity": 3.41}, "structure": {"cell": {"a": 8.758, "c": 22.459}, "sites": [["Bi", "3a", 0, 0, -0.0001], ["Nb", "3a", 0, 0, 0.2231], ["Nb", "3a", 0, 0, 0.5047], ["Nb", "3a", 0, 0, 0.7228], ["P", "9b", 0.0457, 0.3791, 0.7817], ["P", "9b", 0.0783, 0.6922, 0.2803], ["O", "9b", 0.0231, 0.2037, 0.4608], ["O", "9b", 0.021, 0.8328, 0.2747], ["O", "9b", 0.0599, 0.2111, 0.7702], ["O", "9b", 0.0666, 0.2326, 0.0628], ["O", "9b", 0.1579, 0.7494, 0.6148], ["O", "9b", 0.1577, 0.4712, 0.8376], ["O", "9b", 0.1907, 0.7202, 0.2248], ["O", "9b", 0.1959, 0.7358, 0.3363]], "relaxed_in": "r²SCAN", "starting_structure": "a guess, made by putting other elements into another crystal's structure, and relaxing or resizing it with learned potentials"}, "ground_state": {"method": "r²SCAN", "program": "dft", "energy_above_hull_meV_per_atom": 0, "magnetic_order": "none"}, "notes_on_the_results": {"notes": ["In the vibration at 1249 cm⁻¹, with the largest move of an atom taken as 0.1 Å, the first-order changes of length include −0.10 to +0.16 Å for P–O (1.49 to 1.56 Å long, and changing most at 1.49), +0.01 to +0.06 Å for Nb–O (1.95 to 2.01 Å long, and changing most at 1.95) and −0.08 Å for Bi–O (2.30 to 2.31 Å long).", "For the three strongest lines, the sites with at least 15% of the kinetic energy are: O5 (24%), P2 (21%), O4 (21%) and P1 (16%) in the A line at 1249 cm⁻¹; O5 (42%), P2 (25%) and O4 (21%) in the E line at 1154 cm⁻¹; O8 (37%), P2 (29%) and O7 (18%) in the E line at 958 cm⁻¹. An element's sites are numbered in the structure's order.", "With a least direct gap of only 2.89 eV in r²SCAN, the Raman strengths are rough, and in our test a gap of 1.2 eV gave ZnO the wrong strongest line. They grow fast as a gap narrows, so any error in the gap shows in them, and a laser of 2.33 eV that is near the real gap, or above it, gives other strengths, by resonance.", "The remaining notes are on the crystal's structure and ground state.", "Without spin–orbit coupling, a wide gap in r²SCAN of an oxide of Bi is typically within about 10% of the measured edge of absorption."]}, "run_times": {"this_property": ["r²SCAN DFPT Γ-point phonons, permittivity and Born charges with their ground state (34 atoms, 3×3×3 k-mesh, further k-points of its own for the field's response): 78 s on 16 vCPUs (AMD EPYC).", "r²SCAN DFPT Raman tensors and χ⁽²⁾ with their ground state (34 atoms, 3×3×3 k-mesh, further k-points of its own for the field's response): 4.5 min on 16 vCPUs (Intel Xeon).", "Together these used 93 vCPU-minutes."]}}